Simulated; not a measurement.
{"series": "Thermal ALD from [RhCl(CO)2]2 and H2", "what_changes": "the film or its face", "about": "These values are gathered from the members' own records, and the series may have further members that aren't given here. A pair of members is compared in the methods that have both. The methods disagree on it if two put it in opposite orders, each by more than any stated margin, and it's otherwise too close to tell if one is within that margin. Signs are counted likewise. A percentage is null where the mean size is within the margin. Agreement between methods doesn't show that they're right.", "quantities": [{"quantity": "the lowest temperature at which the film grows, limited or not, in K", "methods_and_checks": ["Our own mean-field simulations of thermal ALD on one face of the film, every 25 °C from 50 to 650 °C, with rate constants from plane-wave DFT: rev-vdW-DF2's structures and vibrations, and each functional's single points. Doses are 10 Pa of the precursor for 2 s and 100 Pa of each co-reactant for 10 s. optB88-vdW is close kin to rev-vdW-DF2, and RPBE has no dispersion, which can give a molecule a false barrier to landing. The model has only the film's own surface and buries free carbon only where a quantity says so, so it can miss the decomposition that ends a real window. It assumes that by-products never return, so that an uphill cycle can run, that a dose of Si or B limits itself, and that just one layer of a compound film can react in a cycle, and mixes freely. It also assumes that H and a co-reactant's own species don't crowd the precursor's, though in DFT's layers they do. Many windows rest on that, so a note gives rev-vdW-DF2's value with shared crowding where it differs. Each cycle has its own list of steps, whose choice can change a carbon-bearing precursor's growth hundreds of times, and decide whether there is any. A full layer can jam, since a step's products need their whole size in it, which can give a false lack of growth. Growth counts as the film's where it's near its composition, the precursor doesn't go on depositing with its residues, and no one foreign solid stays favoured, with over one atom a nm² of its foreign elements on the face, through all the doses (in unlimited growth, the precursor's) of the last cycle, or of most of the last ones where they swing. One usually is after some dose, so a real film may be impure. Growth doesn't count as self-limited where a longer dose of the precursor, or of a co-reactant with Al or Zn, was found to raise the deposit steeply, to several layers. All four functionals put every checked deposition from a halide, a carbonyl or RuO4 too far uphill, by about half of its enthalpy's mean size, so a lack of growth, or etching, may be false even where they agree. This model missed our pass mark against published processes (70% of each outcome right, and temperatures within 50 K, better than guessing their median and 75% in order). So did an earlier version, whose cases guided its changes. It ran at its own doses, on flat faces, and is fitted to no case, but wasn't built blind to any. Growth counted, self-limited or not, at any temperature that the paper tried, unless one foreign solid stayed favoured. The figures are rev-vdW-DF2's. Its new cases are too few for a pass. Of 6 processes that grew the metal, it grew it in 3, but all of those are just old cases with one more dose. In 6 that grew an oxide or a nitride, it grew no metal, but nothing else either. For 7 precursors, its temperatures of decomposition were a mean 219 K from the published ones (42% of the absolute temperature; +162 K with its sign), or 120 K (23%; +40 K) if their carbon can become graphite, against 85 K for guessing their median. Many of the published ones are only upper bounds, and one is disputed. On the old cases, which are no test of the changes, it grew the metal in 19 of the 24 that did (RPBE in 4, and rev-vdW-DF2 in 2 if every adsorbate crowds every other), and wrongly in 3 of the 11 that didn't. It was off by 78 K (16%; +58 K) in 18 lowest reported temperatures of growth, against 47 K for guessing, and by 267 K (50%; +255 K) in 8 of decomposition, or 126 K (24%; +37 K) with graphite, against 86 K. Temperatures outside 50 to 650 °C count as those ends, and without graphite 9 of the 15 precursors didn't decompose below 650 °C. Most of the processes that grew the metal burn the ligands of Ru, Rh or Ir, and none confirms the model's growth from a chloride, or of a silicide or an aluminide. The model also missed our pass mark on published processes for Co, Cu, Ni, Pt, W and four nitrides, with no silicide or aluminide among them. They were listed beforehand, but the model was then changed after runs on closely related cycles, and a few weren't calculated. In rev-vdW-DF2 it grew the metal in 13 of 15 that did (7 if every adsorbate crowds every other, and 4 in RPBE), though two of those were only a Cu precursor's own decomposition. The count stayed at 13 until more of nitrogen's steps were added, which made it 14, but that came after these results had been seen, so the gain is no test. It grew the metal in just 2 of 12 more that had been set aside as poorer tests. It grew a conducting nitride in 2 of 10 that did, and only from 450 °C. Of 28 that gave an oxide, another nitride or nothing, it wrongly grew the conductor in 11 (4 with that crowding), and nothing in 14. With O₂ or O₃ as the only co-reactant, all 12 processes of Co, Cu, Ni and W really gave oxides, but it gave the metal in 7. It was off by a mean 122 K (23% of the absolute temperature; +89 K with its sign) in 11 lowest reported temperatures of growth, most of all on the nitrides, against 79 K for guessing their median. In 11 temperatures of decomposition, many only bounds and none on Cu or Ni, it was off by 264 K (51%; +264 K), or 135 K (26%; +84 K) with graphite, against 66 K. Those figures count as 650 °C the 2 that didn't grow below that, and the 7 that didn't decompose (1 with graphite)."], "members": [{"member": "Rh(100)", "note": "Perhaps lower in optB88-vdW and RPBE. The precursor's carbon has no sink in the model's main runs, so any that stays shuts the face, and limits the growth by assumption. A lack of deposition by the precursor alone, or a window's upper end, is therefore no sign that it's stable. Only bare C atoms and chains become graphite, so any other fragments can jam the face, and delay that by over 100 K. RhCl3 (which is assumed to be as volatile as RhI3) leaves as fast as its vapour pressure in the model allows at 475 to 575 °C in rev-vdW-DF2; 550 to 650 °C in r²SCAN+rVV10; 525 to 650 °C in optB88-vdW. That rate is an upper bound, and the pressure can be several powers of ten off, so any etching, onset or end of growth there is unsure.", "rev-vdW-DF2": 348.0, "r²SCAN+rVV10": 348.0, "optB88-vdW": 323.0, "RPBE": 323.0}, {"member": "Rh(111)", "note": "With shared crowding, 398 K. The precursor's carbon has no sink in the model's main runs, so any that stays shuts the face, and limits the growth by assumption. A lack of deposition by the precursor alone, or a window's upper end, is therefore no sign that it's stable. Only bare C atoms and chains become graphite, so any other fragments can jam the face, and delay that by over 100 K. RhCl3 (which is assumed to be as volatile as RhI3) leaves as fast as its vapour pressure in the model allows at 475 to 650 °C in rev-vdW-DF2; 550 to 650 °C in r²SCAN+rVV10; 525 to 650 °C in optB88-vdW. That rate is an upper bound, and the pressure can be several powers of ten off, so any etching, onset or end of growth there is unsure.", "rev-vdW-DF2": 373.0, "r²SCAN+rVV10": 423.0, "optB88-vdW": 373.0, "RPBE": 348.0}, {"member": "Rh(211)", "note": "Perhaps lower in rev-vdW-DF2, optB88-vdW and RPBE. In the model all sites are alike, and each fragment and top has the best place that was found, so on this face every site can act as the step's edge, and the terraces have no paths of their own. The precursor's carbon has no sink in the model's main runs, so any that stays shuts the face, and limits the growth by assumption. A lack of deposition by the precursor alone, or a window's upper end, is therefore no sign that it's stable. Only bare C atoms and chains become graphite, so any other fragments can jam the face, and delay that by over 100 K. RhCl3 (which is assumed to be as volatile as RhI3) leaves as fast as its vapour pressure in the model allows at 475 to 575 °C in rev-vdW-DF2; 550 to 650 °C in r²SCAN+rVV10; 525 to 650 °C in optB88-vdW. That rate is an upper bound, and the pressure can be several powers of ten off, so any etching, onset or end of growth there is unsure.", "rev-vdW-DF2": 323.0, "r²SCAN+rVV10": 348.0, "optB88-vdW": 323.0, "RPBE": 323.0}], "agreement": {"margin": 25.0, "all methods but RPBE": {"on_each_member's_sign": {"agree": 3, "disagree": 0}, "on_each_pair's_order": {"agree": 1, "disagree": 0, "too_close_to_tell": 2}}, "all methods": {"on_each_member's_sign": {"agree": 3, "disagree": 0}, "on_each_pair's_order": {"agree": 0, "disagree": 0, "too_close_to_tell": 3}}, "r²SCAN+rVV10 against rev-vdW-DF2": {"on_each_member's_sign": {"agree": 3, "disagree": 0}, "on_each_pair's_order": {"agree": 1, "disagree": 0, "too_close_to_tell": 2}, "mean_difference": 25.0, "mean_absolute_difference_as_percent_of_the_mean_size": 7.2, "mean_absolute_difference_in_changes_between_members_as_percent_of_their_mean_size": 100.0}, "optB88-vdW against rev-vdW-DF2": {"on_each_member's_sign": {"agree": 3, "disagree": 0}, "on_each_pair's_order": {"agree": 1, "disagree": 0, "too_close_to_tell": 2}, "mean_difference": -8.33, "mean_absolute_difference_as_percent_of_the_mean_size": 2.4, "mean_absolute_difference_in_changes_between_members_as_percent_of_their_mean_size": 50.0}, "RPBE against rev-vdW-DF2": {"on_each_member's_sign": {"agree": 3, "disagree": 0}, "on_each_pair's_order": {"agree": 0, "disagree": 0, "too_close_to_tell": 3}, "mean_difference": -16.7, "mean_absolute_difference_as_percent_of_the_mean_size": 4.8, "mean_absolute_difference_in_changes_between_members_as_percent_of_their_mean_size": 50.0}}}, {"quantity": "the lowest temperature at which the precursor by itself goes on depositing its metal, or a carbide, nitride, oxide or phosphide of it, in K", "methods_and_checks": ["Our own mean-field simulations of thermal ALD on one face of the film, every 25 °C from 50 to 650 °C, with rate constants from plane-wave DFT: rev-vdW-DF2's structures and vibrations, and each functional's single points. Doses are 10 Pa of the precursor for 2 s and 100 Pa of each co-reactant for 10 s. optB88-vdW is close kin to rev-vdW-DF2, and RPBE has no dispersion, which can give a molecule a false barrier to landing. The model has only the film's own surface and buries free carbon only where a quantity says so, so it can miss the decomposition that ends a real window. It assumes that by-products never return, so that an uphill cycle can run, that a dose of Si or B limits itself, and that just one layer of a compound film can react in a cycle, and mixes freely. It also assumes that H and a co-reactant's own species don't crowd the precursor's, though in DFT's layers they do. Many windows rest on that, so a note gives rev-vdW-DF2's value with shared crowding where it differs. Each cycle has its own list of steps, whose choice can change a carbon-bearing precursor's growth hundreds of times, and decide whether there is any. A full layer can jam, since a step's products need their whole size in it, which can give a false lack of growth. Growth counts as the film's where it's near its composition, the precursor doesn't go on depositing with its residues, and no one foreign solid stays favoured, with over one atom a nm² of its foreign elements on the face, through all the doses (in unlimited growth, the precursor's) of the last cycle, or of most of the last ones where they swing. One usually is after some dose, so a real film may be impure. Growth doesn't count as self-limited where a longer dose of the precursor, or of a co-reactant with Al or Zn, was found to raise the deposit steeply, to several layers. All four functionals put every checked deposition from a halide, a carbonyl or RuO4 too far uphill, by about half of its enthalpy's mean size, so a lack of growth, or etching, may be false even where they agree. This model missed our pass mark against published processes (70% of each outcome right, and temperatures within 50 K, better than guessing their median and 75% in order). So did an earlier version, whose cases guided its changes. It ran at its own doses, on flat faces, and is fitted to no case, but wasn't built blind to any. Growth counted, self-limited or not, at any temperature that the paper tried, unless one foreign solid stayed favoured. The figures are rev-vdW-DF2's. Its new cases are too few for a pass. Of 6 processes that grew the metal, it grew it in 3, but all of those are just old cases with one more dose. In 6 that grew an oxide or a nitride, it grew no metal, but nothing else either. For 7 precursors, its temperatures of decomposition were a mean 219 K from the published ones (42% of the absolute temperature; +162 K with its sign), or 120 K (23%; +40 K) if their carbon can become graphite, against 85 K for guessing their median. Many of the published ones are only upper bounds, and one is disputed. On the old cases, which are no test of the changes, it grew the metal in 19 of the 24 that did (RPBE in 4, and rev-vdW-DF2 in 2 if every adsorbate crowds every other), and wrongly in 3 of the 11 that didn't. It was off by 78 K (16%; +58 K) in 18 lowest reported temperatures of growth, against 47 K for guessing, and by 267 K (50%; +255 K) in 8 of decomposition, or 126 K (24%; +37 K) with graphite, against 86 K. Temperatures outside 50 to 650 °C count as those ends, and without graphite 9 of the 15 precursors didn't decompose below 650 °C. Most of the processes that grew the metal burn the ligands of Ru, Rh or Ir, and none confirms the model's growth from a chloride, or of a silicide or an aluminide. The model also missed our pass mark on published processes for Co, Cu, Ni, Pt, W and four nitrides, with no silicide or aluminide among them. They were listed beforehand, but the model was then changed after runs on closely related cycles, and a few weren't calculated. In rev-vdW-DF2 it grew the metal in 13 of 15 that did (7 if every adsorbate crowds every other, and 4 in RPBE), though two of those were only a Cu precursor's own decomposition. The count stayed at 13 until more of nitrogen's steps were added, which made it 14, but that came after these results had been seen, so the gain is no test. It grew the metal in just 2 of 12 more that had been set aside as poorer tests. It grew a conducting nitride in 2 of 10 that did, and only from 450 °C. Of 28 that gave an oxide, another nitride or nothing, it wrongly grew the conductor in 11 (4 with that crowding), and nothing in 14. With O₂ or O₃ as the only co-reactant, all 12 processes of Co, Cu, Ni and W really gave oxides, but it gave the metal in 7. It was off by a mean 122 K (23% of the absolute temperature; +89 K with its sign) in 11 lowest reported temperatures of growth, most of all on the nitrides, against 79 K for guessing their median. In 11 temperatures of decomposition, many only bounds and none on Cu or Ni, it was off by 264 K (51%; +264 K), or 135 K (26%; +84 K) with graphite, against 66 K. Those figures count as 650 °C the 2 that didn't grow below that, and the 7 that didn't decompose (1 with graphite)."], "members": [{"member": "Rh(100)", "note": "The precursor's carbon has no sink in the model's main runs, so any that stays shuts the face, and limits the growth by assumption. A lack of deposition by the precursor alone, or a window's upper end, is therefore no sign that it's stable. Only bare C atoms and chains become graphite, so any other fragments can jam the face, and delay that by over 100 K. RhCl3 (which is assumed to be as volatile as RhI3) leaves as fast as its vapour pressure in the model allows at 475 to 575 °C in rev-vdW-DF2; 550 to 650 °C in r²SCAN+rVV10; 525 to 650 °C in optB88-vdW. That rate is an upper bound, and the pressure can be several powers of ten off, so any etching, onset or end of growth there is unsure.", "rev-vdW-DF2": 473.0, "r²SCAN+rVV10": 548.0, "optB88-vdW": 473.0, "RPBE": 448.0}, {"member": "Rh(111)", "note": "The precursor's carbon has no sink in the model's main runs, so any that stays shuts the face, and limits the growth by assumption. A lack of deposition by the precursor alone, or a window's upper end, is therefore no sign that it's stable. Only bare C atoms and chains become graphite, so any other fragments can jam the face, and delay that by over 100 K. RhCl3 (which is assumed to be as volatile as RhI3) leaves as fast as its vapour pressure in the model allows at 475 to 650 °C in rev-vdW-DF2; 550 to 650 °C in r²SCAN+rVV10; 525 to 650 °C in optB88-vdW. That rate is an upper bound, and the pressure can be several powers of ten off, so any etching, onset or end of growth there is unsure.", "rev-vdW-DF2": 523.0, "r²SCAN+rVV10": 573.0, "optB88-vdW": 523.0, "RPBE": 423.0}, {"member": "Rh(211)", "note": "In the model all sites are alike, and each fragment and top has the best place that was found, so on this face every site can act as the step's edge, and the terraces have no paths of their own. The precursor's carbon has no sink in the model's main runs, so any that stays shuts the face, and limits the growth by assumption. A lack of deposition by the precursor alone, or a window's upper end, is therefore no sign that it's stable. Only bare C atoms and chains become graphite, so any other fragments can jam the face, and delay that by over 100 K. RhCl3 (which is assumed to be as volatile as RhI3) leaves as fast as its vapour pressure in the model allows at 475 to 575 °C in rev-vdW-DF2; 550 to 650 °C in r²SCAN+rVV10; 525 to 650 °C in optB88-vdW. That rate is an upper bound, and the pressure can be several powers of ten off, so any etching, onset or end of growth there is unsure.", "rev-vdW-DF2": 448.0, "r²SCAN+rVV10": 498.0, "optB88-vdW": 473.0, "RPBE": 423.0}], "agreement": {"margin": 25.0, "all methods but RPBE": {"on_each_member's_sign": {"agree": 3, "disagree": 0}, "on_each_pair's_order": {"agree": 1, "disagree": 0, "too_close_to_tell": 2}}, "all methods": {"on_each_member's_sign": {"agree": 3, "disagree": 0}, "on_each_pair's_order": {"agree": 0, "disagree": 0, "too_close_to_tell": 3}}, "r²SCAN+rVV10 against rev-vdW-DF2": {"on_each_member's_sign": {"agree": 3, "disagree": 0}, "on_each_pair's_order": {"agree": 1, "disagree": 0, "too_close_to_tell": 2}, "mean_difference": 58.3, "mean_absolute_difference_as_percent_of_the_mean_size": 12.1, "mean_absolute_difference_in_changes_between_members_as_percent_of_their_mean_size": 33.3}, "optB88-vdW against rev-vdW-DF2": {"on_each_member's_sign": {"agree": 3, "disagree": 0}, "on_each_pair's_order": {"agree": 2, "disagree": 0, "too_close_to_tell": 1}, "mean_difference": 8.33, "mean_absolute_difference_as_percent_of_the_mean_size": 1.7, "mean_absolute_difference_in_changes_between_members_as_percent_of_their_mean_size": 33.3}, "RPBE against rev-vdW-DF2": {"on_each_member's_sign": {"agree": 3, "disagree": 0}, "on_each_pair's_order": {"agree": 0, "disagree": 0, "too_close_to_tell": 3}, "mean_difference": -50.0, "mean_absolute_difference_as_percent_of_the_mean_size": 10.4, "mean_absolute_difference_in_changes_between_members_as_percent_of_their_mean_size": 100.0}}}, {"quantity": "the lowest temperature at which the precursor by itself goes on depositing if its carbon can also become graphite with no barrier, in K", "methods_and_checks": ["Our own mean-field simulations of thermal ALD on one face of the film, every 25 °C from 50 to 650 °C, with rate constants from plane-wave DFT: rev-vdW-DF2's structures and vibrations, and each functional's single points. Doses are 10 Pa of the precursor for 2 s and 100 Pa of each co-reactant for 10 s. optB88-vdW is close kin to rev-vdW-DF2, and RPBE has no dispersion, which can give a molecule a false barrier to landing. The model has only the film's own surface and buries free carbon only where a quantity says so, so it can miss the decomposition that ends a real window. It assumes that by-products never return, so that an uphill cycle can run, that a dose of Si or B limits itself, and that just one layer of a compound film can react in a cycle, and mixes freely. It also assumes that H and a co-reactant's own species don't crowd the precursor's, though in DFT's layers they do. Many windows rest on that, so a note gives rev-vdW-DF2's value with shared crowding where it differs. Each cycle has its own list of steps, whose choice can change a carbon-bearing precursor's growth hundreds of times, and decide whether there is any. A full layer can jam, since a step's products need their whole size in it, which can give a false lack of growth. Growth counts as the film's where it's near its composition, the precursor doesn't go on depositing with its residues, and no one foreign solid stays favoured, with over one atom a nm² of its foreign elements on the face, through all the doses (in unlimited growth, the precursor's) of the last cycle, or of most of the last ones where they swing. One usually is after some dose, so a real film may be impure. Growth doesn't count as self-limited where a longer dose of the precursor, or of a co-reactant with Al or Zn, was found to raise the deposit steeply, to several layers. All four functionals put every checked deposition from a halide, a carbonyl or RuO4 too far uphill, by about half of its enthalpy's mean size, so a lack of growth, or etching, may be false even where they agree. This model missed our pass mark against published processes (70% of each outcome right, and temperatures within 50 K, better than guessing their median and 75% in order). So did an earlier version, whose cases guided its changes. It ran at its own doses, on flat faces, and is fitted to no case, but wasn't built blind to any. Growth counted, self-limited or not, at any temperature that the paper tried, unless one foreign solid stayed favoured. The figures are rev-vdW-DF2's. Its new cases are too few for a pass. Of 6 processes that grew the metal, it grew it in 3, but all of those are just old cases with one more dose. In 6 that grew an oxide or a nitride, it grew no metal, but nothing else either. For 7 precursors, its temperatures of decomposition were a mean 219 K from the published ones (42% of the absolute temperature; +162 K with its sign), or 120 K (23%; +40 K) if their carbon can become graphite, against 85 K for guessing their median. Many of the published ones are only upper bounds, and one is disputed. On the old cases, which are no test of the changes, it grew the metal in 19 of the 24 that did (RPBE in 4, and rev-vdW-DF2 in 2 if every adsorbate crowds every other), and wrongly in 3 of the 11 that didn't. It was off by 78 K (16%; +58 K) in 18 lowest reported temperatures of growth, against 47 K for guessing, and by 267 K (50%; +255 K) in 8 of decomposition, or 126 K (24%; +37 K) with graphite, against 86 K. Temperatures outside 50 to 650 °C count as those ends, and without graphite 9 of the 15 precursors didn't decompose below 650 °C. Most of the processes that grew the metal burn the ligands of Ru, Rh or Ir, and none confirms the model's growth from a chloride, or of a silicide or an aluminide. The model also missed our pass mark on published processes for Co, Cu, Ni, Pt, W and four nitrides, with no silicide or aluminide among them. They were listed beforehand, but the model was then changed after runs on closely related cycles, and a few weren't calculated. In rev-vdW-DF2 it grew the metal in 13 of 15 that did (7 if every adsorbate crowds every other, and 4 in RPBE), though two of those were only a Cu precursor's own decomposition. The count stayed at 13 until more of nitrogen's steps were added, which made it 14, but that came after these results had been seen, so the gain is no test. It grew the metal in just 2 of 12 more that had been set aside as poorer tests. It grew a conducting nitride in 2 of 10 that did, and only from 450 °C. Of 28 that gave an oxide, another nitride or nothing, it wrongly grew the conductor in 11 (4 with that crowding), and nothing in 14. With O₂ or O₃ as the only co-reactant, all 12 processes of Co, Cu, Ni and W really gave oxides, but it gave the metal in 7. It was off by a mean 122 K (23% of the absolute temperature; +89 K with its sign) in 11 lowest reported temperatures of growth, most of all on the nitrides, against 79 K for guessing their median. In 11 temperatures of decomposition, many only bounds and none on Cu or Ni, it was off by 264 K (51%; +264 K), or 135 K (26%; +84 K) with graphite, against 66 K. Those figures count as 650 °C the 2 that didn't grow below that, and the 7 that didn't decompose (1 with graphite)."], "members": [{"member": "Rh(100)", "note": "The precursor's carbon has no sink in the model's main runs, so any that stays shuts the face, and limits the growth by assumption. A lack of deposition by the precursor alone, or a window's upper end, is therefore no sign that it's stable. Only bare C atoms and chains become graphite, so any other fragments can jam the face, and delay that by over 100 K. RhCl3 (which is assumed to be as volatile as RhI3) leaves as fast as its vapour pressure in the model allows at 475 to 575 °C in rev-vdW-DF2; 550 to 650 °C in r²SCAN+rVV10; 525 to 650 °C in optB88-vdW. That rate is an upper bound, and the pressure can be several powers of ten off, so any etching, onset or end of growth there is unsure.", "rev-vdW-DF2": 473.0, "r²SCAN+rVV10": 548.0, "optB88-vdW": 473.0, "RPBE": 448.0}, {"member": "Rh(111)", "note": "The precursor's carbon has no sink in the model's main runs, so any that stays shuts the face, and limits the growth by assumption. A lack of deposition by the precursor alone, or a window's upper end, is therefore no sign that it's stable. Only bare C atoms and chains become graphite, so any other fragments can jam the face, and delay that by over 100 K. RhCl3 (which is assumed to be as volatile as RhI3) leaves as fast as its vapour pressure in the model allows at 475 to 650 °C in rev-vdW-DF2; 550 to 650 °C in r²SCAN+rVV10; 525 to 650 °C in optB88-vdW. That rate is an upper bound, and the pressure can be several powers of ten off, so any etching, onset or end of growth there is unsure.", "rev-vdW-DF2": 523.0, "r²SCAN+rVV10": 573.0, "optB88-vdW": 523.0, "RPBE": 423.0}, {"member": "Rh(211)", "note": "In the model all sites are alike, and each fragment and top has the best place that was found, so on this face every site can act as the step's edge, and the terraces have no paths of their own. The precursor's carbon has no sink in the model's main runs, so any that stays shuts the face, and limits the growth by assumption. A lack of deposition by the precursor alone, or a window's upper end, is therefore no sign that it's stable. Only bare C atoms and chains become graphite, so any other fragments can jam the face, and delay that by over 100 K. RhCl3 (which is assumed to be as volatile as RhI3) leaves as fast as its vapour pressure in the model allows at 475 to 575 °C in rev-vdW-DF2; 550 to 650 °C in r²SCAN+rVV10; 525 to 650 °C in optB88-vdW. That rate is an upper bound, and the pressure can be several powers of ten off, so any etching, onset or end of growth there is unsure.", "rev-vdW-DF2": 448.0, "r²SCAN+rVV10": 498.0, "optB88-vdW": 473.0, "RPBE": 423.0}], "agreement": {"margin": 25.0, "all methods but RPBE": {"on_each_member's_sign": {"agree": 3, "disagree": 0}, "on_each_pair's_order": {"agree": 1, "disagree": 0, "too_close_to_tell": 2}}, "all methods": {"on_each_member's_sign": {"agree": 3, "disagree": 0}, "on_each_pair's_order": {"agree": 0, "disagree": 0, "too_close_to_tell": 3}}, "r²SCAN+rVV10 against rev-vdW-DF2": {"on_each_member's_sign": {"agree": 3, "disagree": 0}, "on_each_pair's_order": {"agree": 1, "disagree": 0, "too_close_to_tell": 2}, "mean_difference": 58.3, "mean_absolute_difference_as_percent_of_the_mean_size": 12.1, "mean_absolute_difference_in_changes_between_members_as_percent_of_their_mean_size": 33.3}, "optB88-vdW against rev-vdW-DF2": {"on_each_member's_sign": {"agree": 3, "disagree": 0}, "on_each_pair's_order": {"agree": 2, "disagree": 0, "too_close_to_tell": 1}, "mean_difference": 8.33, "mean_absolute_difference_as_percent_of_the_mean_size": 1.7, "mean_absolute_difference_in_changes_between_members_as_percent_of_their_mean_size": 33.3}, "RPBE against rev-vdW-DF2": {"on_each_member's_sign": {"agree": 3, "disagree": 0}, "on_each_pair's_order": {"agree": 0, "disagree": 0, "too_close_to_tell": 3}, "mean_difference": -50.0, "mean_absolute_difference_as_percent_of_the_mean_size": 10.4, "mean_absolute_difference_in_changes_between_members_as_percent_of_their_mean_size": 100.0}}}, {"quantity": "the width of the film's window of self-limited growth up to 400 °C, in K (25 for each temperature in it)", "methods_and_checks": ["Our own mean-field simulations of thermal ALD on one face of the film, every 25 °C from 50 to 650 °C, with rate constants from plane-wave DFT: rev-vdW-DF2's structures and vibrations, and each functional's single points. Doses are 10 Pa of the precursor for 2 s and 100 Pa of each co-reactant for 10 s. optB88-vdW is close kin to rev-vdW-DF2, and RPBE has no dispersion, which can give a molecule a false barrier to landing. The model has only the film's own surface and buries free carbon only where a quantity says so, so it can miss the decomposition that ends a real window. It assumes that by-products never return, so that an uphill cycle can run, that a dose of Si or B limits itself, and that just one layer of a compound film can react in a cycle, and mixes freely. It also assumes that H and a co-reactant's own species don't crowd the precursor's, though in DFT's layers they do. Many windows rest on that, so a note gives rev-vdW-DF2's value with shared crowding where it differs. Each cycle has its own list of steps, whose choice can change a carbon-bearing precursor's growth hundreds of times, and decide whether there is any. A full layer can jam, since a step's products need their whole size in it, which can give a false lack of growth. Growth counts as the film's where it's near its composition, the precursor doesn't go on depositing with its residues, and no one foreign solid stays favoured, with over one atom a nm² of its foreign elements on the face, through all the doses (in unlimited growth, the precursor's) of the last cycle, or of most of the last ones where they swing. One usually is after some dose, so a real film may be impure. Growth doesn't count as self-limited where a longer dose of the precursor, or of a co-reactant with Al or Zn, was found to raise the deposit steeply, to several layers. All four functionals put every checked deposition from a halide, a carbonyl or RuO4 too far uphill, by about half of its enthalpy's mean size, so a lack of growth, or etching, may be false even where they agree. This model missed our pass mark against published processes (70% of each outcome right, and temperatures within 50 K, better than guessing their median and 75% in order). So did an earlier version, whose cases guided its changes. It ran at its own doses, on flat faces, and is fitted to no case, but wasn't built blind to any. Growth counted, self-limited or not, at any temperature that the paper tried, unless one foreign solid stayed favoured. The figures are rev-vdW-DF2's. Its new cases are too few for a pass. Of 6 processes that grew the metal, it grew it in 3, but all of those are just old cases with one more dose. In 6 that grew an oxide or a nitride, it grew no metal, but nothing else either. For 7 precursors, its temperatures of decomposition were a mean 219 K from the published ones (42% of the absolute temperature; +162 K with its sign), or 120 K (23%; +40 K) if their carbon can become graphite, against 85 K for guessing their median. Many of the published ones are only upper bounds, and one is disputed. On the old cases, which are no test of the changes, it grew the metal in 19 of the 24 that did (RPBE in 4, and rev-vdW-DF2 in 2 if every adsorbate crowds every other), and wrongly in 3 of the 11 that didn't. It was off by 78 K (16%; +58 K) in 18 lowest reported temperatures of growth, against 47 K for guessing, and by 267 K (50%; +255 K) in 8 of decomposition, or 126 K (24%; +37 K) with graphite, against 86 K. Temperatures outside 50 to 650 °C count as those ends, and without graphite 9 of the 15 precursors didn't decompose below 650 °C. Most of the processes that grew the metal burn the ligands of Ru, Rh or Ir, and none confirms the model's growth from a chloride, or of a silicide or an aluminide. The model also missed our pass mark on published processes for Co, Cu, Ni, Pt, W and four nitrides, with no silicide or aluminide among them. They were listed beforehand, but the model was then changed after runs on closely related cycles, and a few weren't calculated. In rev-vdW-DF2 it grew the metal in 13 of 15 that did (7 if every adsorbate crowds every other, and 4 in RPBE), though two of those were only a Cu precursor's own decomposition. The count stayed at 13 until more of nitrogen's steps were added, which made it 14, but that came after these results had been seen, so the gain is no test. It grew the metal in just 2 of 12 more that had been set aside as poorer tests. It grew a conducting nitride in 2 of 10 that did, and only from 450 °C. Of 28 that gave an oxide, another nitride or nothing, it wrongly grew the conductor in 11 (4 with that crowding), and nothing in 14. With O₂ or O₃ as the only co-reactant, all 12 processes of Co, Cu, Ni and W really gave oxides, but it gave the metal in 7. It was off by a mean 122 K (23% of the absolute temperature; +89 K with its sign) in 11 lowest reported temperatures of growth, most of all on the nitrides, against 79 K for guessing their median. In 11 temperatures of decomposition, many only bounds and none on Cu or Ni, it was off by 264 K (51%; +264 K), or 135 K (26%; +84 K) with graphite, against 66 K. Those figures count as 650 °C the 2 that didn't grow below that, and the 7 that didn't decompose (1 with graphite)."], "members": [{"member": "Rh(100)", "note": "The precursor's carbon has no sink in the model's main runs, so any that stays shuts the face, and limits the growth by assumption. A lack of deposition by the precursor alone, or a window's upper end, is therefore no sign that it's stable. Only bare C atoms and chains become graphite, so any other fragments can jam the face, and delay that by over 100 K. RhCl3 (which is assumed to be as volatile as RhI3) leaves as fast as its vapour pressure in the model allows at 475 to 575 °C in rev-vdW-DF2; 550 to 650 °C in r²SCAN+rVV10; 525 to 650 °C in optB88-vdW. That rate is an upper bound, and the pressure can be several powers of ten off, so any etching, onset or end of growth there is unsure."}, {"member": "Rh(111)", "note": "The precursor's carbon has no sink in the model's main runs, so any that stays shuts the face, and limits the growth by assumption. A lack of deposition by the precursor alone, or a window's upper end, is therefore no sign that it's stable. Only bare C atoms and chains become graphite, so any other fragments can jam the face, and delay that by over 100 K. RhCl3 (which is assumed to be as volatile as RhI3) leaves as fast as its vapour pressure in the model allows at 475 to 650 °C in rev-vdW-DF2; 550 to 650 °C in r²SCAN+rVV10; 525 to 650 °C in optB88-vdW. That rate is an upper bound, and the pressure can be several powers of ten off, so any etching, onset or end of growth there is unsure."}, {"member": "Rh(211)", "note": "In the model all sites are alike, and each fragment and top has the best place that was found, so on this face every site can act as the step's edge, and the terraces have no paths of their own. The precursor's carbon has no sink in the model's main runs, so any that stays shuts the face, and limits the growth by assumption. A lack of deposition by the precursor alone, or a window's upper end, is therefore no sign that it's stable. Only bare C atoms and chains become graphite, so any other fragments can jam the face, and delay that by over 100 K. RhCl3 (which is assumed to be as volatile as RhI3) leaves as fast as its vapour pressure in the model allows at 475 to 575 °C in rev-vdW-DF2; 550 to 650 °C in r²SCAN+rVV10; 525 to 650 °C in optB88-vdW. That rate is an upper bound, and the pressure can be several powers of ten off, so any etching, onset or end of growth there is unsure."}]}]}